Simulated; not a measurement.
{"series": "Paramagnetic pairs with Ba on a site of Hf in monoclinic HfO₂, at the charge +1", "what_changes": "its partner (a small v is a vacancy)", "about": "These values are gathered from the members' own records, and the series may have further members that aren't given here. A pair of members is compared in the methods that have both. The methods disagree on it if two put it in opposite orders, each by more than any stated margin, and it's otherwise too close to tell if one is within that margin. Signs are counted likewise. A percentage is null where the mean size is within the margin. Agreement between methods doesn't show that they're right.", "quantities": [{"quantity": "the principal hyperfine coupling of ¹⁷⁷Hf, for the shell and along the axis where it's largest in HSE06, in MHz", "methods_and_checks": ["These are calculated by DFT in VASP, in HSE06, a dielectric-dependent PBE0, r²SCAN and PBEsol, all at HSE06's static structure, with no spin–orbit coupling. Even in the hybrids, a small isotropic part can be off by tens of per cent or more for that reason, as each record's tests on radicals show. Each cell has one k-point. For the same spin density a coupling goes as 1/S. Against measured couplings, HSE06's median error in size was 7% for nuclei other than transition-metal guests' own, which passed our check, and 39% for those, which missed it: d³ and d⁵ ions were too small, and the d⁷ and d⁸ ions of Co, Ni and Cu too large."], "members": [{"member": "C_O, S = 1/2", "note": "on site 2 of O's 2 kinds (3 Hf at a mean 2.08 Å in the crystal)", "HSE06": 37.7, "DD-PBE0": 38.2, "r²SCAN": 37.7, "PBEsol": 41.7}, {"member": "Cu_i, S = 1", "note": "the PAW file's error in its metal's a is large", "HSE06": -12.2, "DD-PBE0": -11.8, "r²SCAN": -11.7, "PBEsol": -9.37}, {"member": "S_O, S = 1/2", "note": "on site 2 of O's 2 kinds (3 Hf at a mean 2.08 Å in the crystal); never the lowest charge", "HSE06": -14.9, "DD-PBE0": -14.6, "r²SCAN": -16.6, "PBEsol": -10.8}, {"member": "W_Hf, S = 1/2", "note": "perhaps not the lowest state", "HSE06": -24.4, "DD-PBE0": -23.6, "r²SCAN": -22.6, "PBEsol": -18.3}, {"member": "v_O, S = 1/2", "note": "on site 2 of O's 2 kinds (3 Hf at a mean 2.08 Å in the crystal); never the lowest charge", "HSE06": -26.6, "DD-PBE0": -25.9, "r²SCAN": -25.1, "PBEsol": -19.5}], "agreement": {"margin": 1.0, "all methods": {"on_each_member's_sign": {"agree": 5, "disagree": 0}, "on_each_pair's_order": {"agree": 10, "disagree": 0}}, "DD-PBE0 against HSE06": {"on_each_member's_sign": {"agree": 5, "disagree": 0}, "on_each_pair's_order": {"agree": 10, "disagree": 0}, "mean_difference": 0.54, "mean_absolute_difference_as_percent_of_the_mean_size": 2.3, "mean_absolute_difference_in_changes_between_members_as_percent_of_their_mean_size": 0.9}, "r²SCAN against HSE06": {"on_each_member's_sign": {"agree": 5, "disagree": 0}, "on_each_pair's_order": {"agree": 10, "disagree": 0}, "mean_difference": 0.42, "mean_absolute_difference_as_percent_of_the_mean_size": 4.7, "mean_absolute_difference_in_changes_between_members_as_percent_of_their_mean_size": 6.0}, "PBEsol against HSE06": {"on_each_member's_sign": {"agree": 5, "disagree": 0}, "on_each_pair's_order": {"agree": 10, "disagree": 0}, "mean_difference": 4.83, "mean_absolute_difference_as_percent_of_the_mean_size": 20.8, "mean_absolute_difference_in_changes_between_members_as_percent_of_their_mean_size": 7.6}}}, {"quantity": "the principal hyperfine coupling of ¹⁷O, for the shell and along the axis where it's largest in HSE06, in MHz", "methods_and_checks": ["These are calculated by DFT in VASP, in HSE06, a dielectric-dependent PBE0, r²SCAN and PBEsol, all at HSE06's static structure, with no spin–orbit coupling. Even in the hybrids, a small isotropic part can be off by tens of per cent or more for that reason, as each record's tests on radicals show. Each cell has one k-point. For the same spin density a coupling goes as 1/S. Against measured couplings, HSE06's median error in size was 7% for nuclei other than transition-metal guests' own, which passed our check, and 39% for those, which missed it: d³ and d⁵ ions were too small, and the d⁷ and d⁸ ions of Co, Ni and Cu too large."], "members": [{"member": "C_O, S = 1/2", "note": "on site 2 of O's 2 kinds (3 Hf at a mean 2.08 Å in the crystal)", "HSE06": -53.8, "DD-PBE0": -52.9, "r²SCAN": -61.7, "PBEsol": -44.7}, {"member": "Cu_i, S = 1", "note": "the PAW file's error in its metal's a is large", "HSE06": -127.0, "DD-PBE0": -124.0, "r²SCAN": -135.0, "PBEsol": -104.0}, {"member": "S_O, S = 1/2", "note": "on site 2 of O's 2 kinds (3 Hf at a mean 2.08 Å in the crystal); never the lowest charge", "HSE06": -101.0, "DD-PBE0": -98.8, "r²SCAN": -106.0, "PBEsol": -80.0}, {"member": "W_Hf, S = 1/2", "note": "perhaps not the lowest state", "HSE06": -260.0, "DD-PBE0": -255.0, "r²SCAN": -280.0, "PBEsol": -214.0}, {"member": "v_O, S = 1/2", "note": "on site 2 of O's 2 kinds (3 Hf at a mean 2.08 Å in the crystal); never the lowest charge", "HSE06": -275.0, "DD-PBE0": -267.0, "r²SCAN": -286.0, "PBEsol": -189.0}], "agreement": {"margin": 1.0, "all methods": {"on_each_member's_sign": {"agree": 5, "disagree": 0}, "on_each_pair's_order": {"agree": 9, "disagree": 1}}, "DD-PBE0 against HSE06": {"on_each_member's_sign": {"agree": 5, "disagree": 0}, "on_each_pair's_order": {"agree": 10, "disagree": 0}, "mean_difference": 3.82, "mean_absolute_difference_as_percent_of_the_mean_size": 2.3, "mean_absolute_difference_in_changes_between_members_as_percent_of_their_mean_size": 2.8}, "r²SCAN against HSE06": {"on_each_member's_sign": {"agree": 5, "disagree": 0}, "on_each_pair's_order": {"agree": 10, "disagree": 0}, "mean_difference": -10.4, "mean_absolute_difference_as_percent_of_the_mean_size": 6.4, "mean_absolute_difference_in_changes_between_members_as_percent_of_their_mean_size": 5.5}, "PBEsol against HSE06": {"on_each_member's_sign": {"agree": 5, "disagree": 0}, "on_each_pair's_order": {"agree": 9, "disagree": 1}, "mean_difference": 37.0, "mean_absolute_difference_as_percent_of_the_mean_size": 22.7, "mean_absolute_difference_in_changes_between_members_as_percent_of_their_mean_size": 29.7}}}]}